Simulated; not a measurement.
{"reaction": "Ru(tmm)(CO)2 + Si(NH2)4 → RuH(NHSi(NH2)3)(tmm)(CO)2", "site": "Si(NH2)4 stands for an amino group. The surface is silicon nitride.", "fragment": "Ru(tmm)(CO)2 is a fragment of the precursor Ru(tmm)(CO)3, and the cost of making it is left out.", "what": "Oxidative addition.", "abbreviations": {"tmm": "trimethylenemethane, C4H6"}, "about": "In area-selective deposition, unwanted growth often starts at a few sites or flaws of the surface that should stay bare. This is one first reaction at such a site, of a precursor, a fragment of one, an inhibitor, a co-reactant or a by-product. The second reactant is a small molecule that stands for one site of a surface, and its other groups only cap the bonds that would go on into the solid. It's free in the gas, so it lacks the solid's stiffness, crowding and neighbouring sites, and a cap that bends round and binds can set a value or a trend. Each molecule is taken as a monomer, though some dimerise, as many of Al's do. The entropies and rates are those of two free molecules, so they don't give a chance of sticking to a surface. The reaction was listed by rule, so the same pair may react faster in another way, and its molecules may never have been made. A complex may be held by a cap, and needn't be the lowest. Formulas show which atoms were joined at the start, and no multiple bonds.", "method": {"program": "PySCF 2.15.1, in Gaussian basis sets with density fitting. Elements beyond Kr have scalar-relativistic core potentials, and lighter ones no relativity.", "search": "The learned potential OrbMol-v2 searched each molecule's shapes, conformers and spins. It sought the path from random guesses with the bonds half made, and by drawing the free molecules together, and followed each saddle down on both sides. Isomers of one complex are taken to interconvert freely.", "structures": "The lowest few forms of each molecule and the lowest path's saddles were relaxed in ωB97X-D3(BJ), in def2-TZVP with def2-SVP on C and H. So were that path's intermediates, and the reactants' complex and the deepest one where the potential binds them by over 34 kJ/mol, in one whole spin. That functional also gave the harmonic vibrations (by finite differences), the dipoles, the Mayer bond orders and the Hirshfeld charges, whose free atoms are spherical, spin-restricted Hartree–Fock ones."}, "no_result": "No minimum was found in which RuH(NHSi(NH2)3)(tmm)(CO)2 stays as it's written. In ωB97X-D3(BJ) the lowest of its 3 starts relaxed to a form in which a new H–N bond has formed and a ligand has left the Ru. So no path was sought.", "run_times": ["search over shapes, conformers and spins, with the learned potential OrbMol-v2, 2 runs (13 to 15 atoms): 44 to 71 s each on 4 vCPUs (AMD EPYC).", "ωB97X-D3(BJ) relaxations and vibrations, and single points in four functionals, in PySCF, 2 runs (13 to 15 atoms): 249 to 1,134 s each on 8 vCPUs (AMD EPYC).", "search over shapes, conformers and spins, with the learned potential OrbMol-v2 (28 atoms): 289 s on 16 vCPUs (AMD EPYC).", "ωB97X-D3(BJ) relaxations and vibrations, and single points in four functionals, in PySCF (28 atoms): 2,171 s on 16 vCPUs (Intel Xeon)."]}